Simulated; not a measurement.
{"material": "perovskite LaAlO₃, stress-free", "wanted": "its energy against competing phases", "series": ["perovskite AAlO₃, stress-free: A changes", "perovskite LaMO₃, stress-free: M changes"], "method": "Plane-wave PAW DFT in VASP 6.6.1 (a patched build, r10), at 0 K and without spin, in a neutral periodic cell, La₄Al₄O₁₂. It has a cutoff of 600 eV, mostly the GW potentials, a correction for Pulay stress, and 16 k-points, moved a quarter of a step off Γ. The learned potential PET-MAD searched for distortions from 34 shaken starts, and PBEsol relaxed its lowest 3 minima and went on from the lowest. Each functional relaxed the atoms and the lattice itself, and went on downhill wherever a vibration at Γ was unstable, alone or with a strain, whose stiffness was taken from the learned potential. So only distortions with this cell's period were tried. Each other phase has its own search and relaxations, in a cell and on a k-mesh of its own. The ilmenite-type and 4H hexagonal cells had no test of their vibrations in DFT. HSE06's energies are for the r²SCAN+rVV10 structures, as PBEsol's on a fine k-mesh plus the hybrid's change from it on a coarse one.", "definitions": "A formula unit is that of the undoped host, LaAlO₃, with its share of any added or missing atoms. Energies have no zero-point or thermal part, and no surfaces. A cell's framework is the bonds of the cations on Al's sites, up to 1.3 times each one's mean length. The cell counts as its phase while it keeps most of the ideal framework's bonds, gains few others, and keeps roughly its shape, so it may be tilted, distorted, or rebuilt around a dopant. Coordinations are Hoppe's effective ones.", "known_errors": ["These energies have no check against measurements for such oxides.", "In four cases, finer k-meshes moved these energies by up to 1.5 meV per formula unit (6% of that difference), and HSE06's by up to 4 meV (1% of that one).", "The learned potential slightly favours polar forms. Of the first 135 cells that were searched again from another seed, two ended lower, by 1 and 4 meV per formula unit. "], "doubts": ["Some of these results are doubtful; see the notes after them."], "the ilmenite-type phase's energy over the perovskite one's, in meV per formula unit": {"r²SCAN+rVV10": 1627.4, "PBEsol": 1449.9, "LDA": 1586.6, "methods_agree_on_the_sign": "yes"}, "the 4H hexagonal phase's energy over the perovskite one's, in meV per formula unit": {"r²SCAN+rVV10": 399.0, "PBEsol": 405.3, "LDA": 440.0, "HSE06": 368.4, "methods_agree_on_the_sign": "yes"}, "each_phase_in_r²SCAN+rVV10": {"perovskite": {"space_group": "Imma", "a_b_c_A": [3.784, 3.775, 3.784], "volume_per_formula_unit_A3": 54.04, "mean_bond_A_and_coordination": {"La": [2.65, 11.4], "Al": [1.896, 6.0]}, "framework's_bonds": {"ideal": 24, "lost": 0, "new": 0}, "largest_shift_from_an_ideal_site_A": 0.18, "HSE06_gap_eV": 5.15}, "ilmenite-type": {"no_value": {"HSE06": "The electrons didn't reach self-consistency in HSE06."}, "space_group": "R-3", "a_b_c_A": [5.286, 5.286, 15.291], "volume_per_formula_unit_A3": 61.68, "mean_bond_A_and_coordination": {"La": [2.376, 5.0], "Al": [1.945, 6.0]}, "framework's_bonds": {"ideal": 12, "lost": 0, "new": 0}, "largest_shift_from_an_ideal_site_A": 0.23}, "4H hexagonal": {"space_group": "P-62c", "a_b_c_A": [5.373, 5.373, 8.891], "volume_per_formula_unit_A3": 55.58, "mean_bond_A_and_coordination": {"La": [2.66, 10.7], "Al": [1.887, 6.0]}, "framework's_bonds": {"ideal": 24, "lost": 0, "new": 0}, "largest_shift_from_an_ideal_site_A": 0.22, "HSE06_gap_eV": 5.5}}, "notes_on_the_results": {"doubts": ["From some starts the learned potential relaxed the ilmenite-type cell into another structure, which it put about 402 meV per formula unit lower, so that cell is probably only metastable."]}, "run_times": ["a search with the learned potential PET-MAD, 3 runs (10 to 20 atoms): 29 to 97 s each on 16 vCPUs (AMD EPYC).", "PBEsol permittivity and Born charges by perturbation theory in Quantum ESPRESSO (20 atoms): 930 s on 16 vCPUs (AMD EPYC).", "PBEsol forces on displaced atoms in Quantum ESPRESSO, 3 runs (20 atoms): 270 to 393 s each on 16 vCPUs (AMD EPYC).", "a relaxation with the learned potential PET-MAD (10 atoms): 30 s on 8 vCPUs (Intel Xeon)."]}